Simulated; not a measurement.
{"reaction": "MoOF4 + H → MoOF3 + HF", "what": "Abstraction in the gas: H takes F from Mo.", "about": "One reaction of two uncharged molecules in the gas. The first is a precursor for atomic layer or chemical vapour deposition, a fragment of one or the product of its earlier exchanges, and the other a co-reactant, etchant, by-product or radical that it may meet. Such reactions run where doses overlap, and are only analogues of those on a surface. The reaction was listed by rule, so the same pair may react faster in another way, and its molecules may never have been made. Each is taken as a monomer, though some, such as BH3 and many of Al's, dimerise. Formulas show which atoms are joined, and no multiple bonds.", "method": {"program": "PySCF 2.15.1, in Gaussian basis sets with density fitting. Elements beyond Kr have scalar-relativistic core potentials, and lighter ones no relativity.", "search": "The learned potential OrbMol-v2 searched each molecule's shapes, conformers and spins. It sought the path from random guesses with the bonds half made, and by drawing the free molecules together, and followed each saddle down on both sides. Isomers of one complex are taken to interconvert freely.", "structures": "The lowest few forms of each molecule and the lowest path's saddles were relaxed in ωB97X-D3(BJ), in def2-TZVP with def2-SVP on C and H. So were that path's intermediates, and the reactants' complex and the deepest one where the potential binds them by over 34 kJ/mol, in one whole spin. That functional also gave the harmonic vibrations (by finite differences), the dipoles, the Mayer bond orders and the Hirshfeld charges, whose free atoms are spherical, spin-restricted Hartree–Fock ones.", "energies": "Single points on those structures in def2-TZVPD, with no counterpoise correction. ωB97M-V is the main method, and each molecule has the spin that is lowest in it. Open shells are unrestricted, and so is a singlet saddle, pair's complex or molecule with a partly filled d shell, where ωB97X-D3(BJ) finds that lower. Those states were tested for stability only in that functional, from which the others start. The d⁰ molecules of Cr, Ru and Os were tested too, unless a doubt says otherwise, but are taken as open shells only where all four functionals prefer that by 8 kJ/mol or more, since exact exchange favours it. Other singlet molecules are restricted and untested. r²SCAN has no exact exchange, and usually puts barriers too low. Spin–orbit coupling is left out, but for the levels of free O, OH and halogen atoms, which are from separate first-order PBE0 runs in our DFT code.", "CCSD(T)": "On restricted Hartree–Fock orbitals with a frozen core, in def2-TZVPP, plus MP2's change on going to def2-QZVPP. It isn't extrapolated to a complete basis. Transition metals' outer s and p shells, and the d shells of Ga to Br and In to I, are correlated in these valence bases with no counterpoise correction, which overbinds their saddles and complexes (by up to 26 kJ/mol, or 39%, in a few tests in MP2).", "thermal_terms": "Ideal gases at 1 bar, of rigid rotors with unscaled harmonic vibrations, each in one conformer. The entropy of modes under about 100 cm⁻¹ is damped by Grimme's formula. All the methods share these terms.", "rates": "Transition-state theory from the free reactants over each saddle, with Eckart's tunnelling. That is in series with their meeting, as hard spheres 5 Å across, and with the products' parting, by detailed balance with such a meeting (or for a single product, with its falling apart at kT/h). They're forward rates, in the limit of high pressure, with any complex in a steady state. An error of 10 kJ/mol changes one eightfold at 300 °C. The shared entropies' error can be tenfold too, and isn't in the spread."}, "known_errors": ["Against measurements on small molecules, ωB97M-V missed three of our five marks. Its reaction enthalpies are off by 7 kJ/mol on average (8%) in 27 cases with no transition metal, which passed, and by 20 (24%) in 14 with one, which missed. Its 16 rates of abstraction are off threefold on average, which passed. Its 12 other rates are off twentyfold, and their changes between like cases by 106%, which missed. The worst are its only two of transition metals: Ti(NMe2)4 with NH3 is ten million times too slow, for no known reason, and Fe(CO)4 with H2, which changes spin, 20,000 times too fast. Its 20 activation energies are off by 7 kJ/mol (42%), which missed. In that order CCSD(T), which lacks that Ti case, is off by 6%, 16%, elevenfold, eightfold and 21%. Four more cases have no calculated rate. Nearly all the rates are of silanes and germanes, and none is of Mo, W, Ru, Rh or Ir, nor of an exchange between centres, a silylation, an addition to an oxo or a transfer of O.", "In 47 random cases with a rate, most of them small, a separate search from other random starts gave one over ten times higher in 1 (2%), by 300,000 times, and over ten times lower in 2.", "DFT refines only the potential's lowest saddle for a stage, unless that fails. "], "molecules": {"MoOF4": {"spin": "singlet", "reacting_bonds": ["Mo–F 1.84 Å, order 0.90"], "charges_e": ["Mo +1.13"], "dipole_D": 0.24, "symmetry_number": 4}, "H": {"spin": "doublet", "dipole_D": 0.0, "symmetry_number": 1}, "MoOF3": {"spin": "doublet", "charges_e": ["Mo +1.05"], "dipole_D": 1.41, "symmetry_number": 1}, "HF": {"spin": "singlet", "reacting_bonds": ["H–F 0.93 Å, order 0.97"], "dipole_D": 1.9, "symmetry_number": 1}}, "reaction_enthalpy_at_298_K_kJ_mol": {"ωB97M-V": -146.3, "PW6B95-D3(BJ)": -138.8, "PBE0-D3(BJ)": -129.1, "r²SCAN-D4": -84.1, "CCSD(T)": -139.5, "range": "62.2 kJ/mol, 49% of their mean size", "signs": "agree"}, "of_which_zero_point_kJ_mol": 14.0, "reaction_entropy_at_298_K_J_mol_K": 72.6, "ωB97M-V_reaction_free_energy_at_1_bar_kJ_mol": {"100 °C": -173.1, "200 °C": -179.6, "300 °C": -185.8, "400 °C": -191.8}, "paths": [{"whole_spin": "doublet", "tries": 264, "path": "The lowest found. A lower one may exist.", "stages": [{"saddle_between": "the reactants' complex and the products' complex, by descents in DFT", "imaginary_mode_cm-1": "1808i", "enthalpy_over_the_free_reactants_at_298_K_kJ_mol": {"ωB97M-V": 44.5, "PW6B95-D3(BJ)": 28.9, "PBE0-D3(BJ)": 28.4, "r²SCAN-D4": 14.2, "CCSD(T)": 58.7, "range": "44.5 kJ/mol, 127% of their mean size", "signs": "agree"}, "of_which_zero_point_kJ_mol": 3.8, "entropy_at_298_K_J_mol_K": -79.4, "parting": ["Mo–F 1.89 Å, order 0.72"], "forming": ["H–F 1.54 Å, order 0.13"], "other_bonds_between_the_two": ["Mo–H 2.84 Å, order 0.22"], "charge_on_the_first_reactants_atoms_e": -0.09, "spin_on_them": 0.39, "structure_Å": "Mo 0.00 0.00 0.00; F 0.62 1.71 -0.28; F -0.86 -1.58 -0.59; F 1.36 -0.63 -1.08; F -1.69 0.75 -0.02; O 0.39 -0.34 1.55; H 0.09 -2.44 -1.44"}], "lowest_complexes_found": [{"what": "the products' complex", "enthalpy_over_the_free_reactants_at_298_K_kJ_mol": {"ωB97M-V": -200.4, "PW6B95-D3(BJ)": -189.1, "PBE0-D3(BJ)": -178.2, "r²SCAN-D4": -142.0, "range": "58.4 kJ/mol, 33% of their mean size", "signs": "agree"}, "entropy_at_298_K_J_mol_K": -62.6, "parting": ["Mo–F 2.30 Å, order 0.23"], "forming": ["H–F 0.94 Å, order 0.89"], "charge_on_the_first_reactants_atoms_e": -0.25, "spin_on_them": 1.0}, {"what": "the reactants' complex", "enthalpy_over_the_free_reactants_at_298_K_kJ_mol": {"ωB97M-V": 0.8, "PW6B95-D3(BJ)": 0.4, "PBE0-D3(BJ)": 0.5, "r²SCAN-D4": 0.6, "range": "0.4 kJ/mol, of values near zero", "signs": "too near zero to tell"}, "entropy_at_298_K_J_mol_K": -40.8, "parting": ["Mo–F 1.83 Å, order 0.90"], "forming": ["H–F 3.50 Å, order 0.00"], "charge_on_the_first_reactants_atoms_e": 0.0, "spin_on_them": 0.01}]}], "rates": {"°C": [100, 200, 300, 400], "log10_rate_constant_cm3_per_molecule_and_s": {"ωB97M-V": [-15.7, -14.7, -13.9, -13.3], "PW6B95-D3(BJ)": [-13.7, -13.0, -12.5, -12.1], "PBE0-D3(BJ)": [-13.6, -12.9, -12.4, -12.1], "r²SCAN-D4": [-11.8, -11.5, -11.2, -11.0], "CCSD(T)": [-17.6, -16.2, -15.2, -14.4], "range": [5.8, 4.7, 4.0, 3.4]}, "ωB97M-V_log10_chance_per_collision": [-7.0, -6.1, -5.3, -4.8], "ωB97M-V_limited_at_300_°C_by": "a saddle", "ωB97M-V_tunnelling_factor_at_the_highest_saddle": [12.0, 4.1, 2.5, 1.9]}, "doubts": ["Some of these results are doubtful; see the notes after them."], "notes_on_the_results": {"doubts": ["DFT didn't confirm the potential's lowest saddle for a stage of the doublet path, so the one given is from its next, which was up to 39 kJ/mol higher."]}, "run_times": ["search over shapes, conformers and spins, with the learned potential OrbMol-v2, 3 runs (2 to 6 atoms): 12 to 22 s each on 4 vCPUs (AMD EPYC).", "ωB97X-D3(BJ) relaxations and vibrations, and single points in four functionals, in PySCF (6 atoms): 175 s on 8 vCPUs (AMD EPYC).", "ωB97X-D3(BJ) relaxations and vibrations, and single points in four functionals, in PySCF, 2 runs (1 to 2 atoms): 3 to 10 s each on 4 vCPUs (AMD EPYC).", "ωB97X-D3(BJ) relaxations and vibrations, and single points in four functionals, in PySCF (5 atoms): 422 s on 16 vCPUs (AMD EPYC).", "search for a reaction's path, with the learned potential OrbMol-v2, 2 runs (7 atoms): 115 to 165 s each on 16 vCPUs (Intel Xeon).", "ωB97X-D3(BJ) saddle search and vibrations, and single points in four functionals, in PySCF, 2 runs (7 atoms): 2,113 to 3,913 s each on 8 vCPUs (AMD EPYC, Intel Xeon).", "ωB97X-D3(BJ) relaxation of a complex, its vibrations, and single points in four functionals, in PySCF, 2 runs (7 atoms): 477 to 541 s each on 8 vCPUs (AMD EPYC).", "CCSD(T) in a triple-zeta basis, and MP2 in that and a quadruple-zeta one, in PySCF (7 atoms): 2,622 s on 16 vCPUs (AMD EPYC).", "CCSD(T) in a triple-zeta basis, and MP2 in that and a quadruple-zeta one, in PySCF, 2 runs (5 to 6 atoms): 485 to 1,350 s each on 8 vCPUs (AMD EPYC).", "CCSD(T) in a triple-zeta basis, and MP2 in that and a quadruple-zeta one, in PySCF, 2 runs (1 to 2 atoms): 2 to 4 s each on 4 vCPUs (AMD EPYC)."]}